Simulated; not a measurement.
{"material": "amorphous Si₈₆La₁₄ oxynitride with 19% N", "family": "silicate, aluminate and oxynitride glasses", "design": {"Al": 0, "Mg": 0, "Sr": 0, "La": 14, "Y": 0, "Sc": 0, "Ta": 0, "Ti": 0, "nitrogen": 19}, "nominal_atomic_percent": {"Si": 31.13, "La": 5.07, "O": 51.68, "N": 12.12}, "method": "One small cell of this glass, which a learned potential quenched from the melt. r²SCAN in the DFT code relaxed the atoms without spin, in a cell whose volume the potential had set, and HSE06 was run on the result. A gap lies between a cell's highest filled and lowest empty levels at Γ, so tail and defect states count. The formation energy is from the elements' crystals and O₂ and N₂ molecules, with no correction. The quench is many orders of magnitude faster than any real melt's, and the glass has no hydrogen or pores, so a deposited film may be denser or lighter. This composition may crystallise, unmix or lose nitrogen when it is really melted.", "check_against_measurements": "None of these values has been checked against measurements.", "atoms_in_the_cell": {"La": 4, "N": 10, "O": 43, "Si": 26}, "shows_crystalline_order": false, "formation_energy_ev_per_atom": -2.623, "r2scan_gap_ev": 4.09, "hse06_gap_ev": 5.001, "relaxation": {"converged": true, "steps": 16, "energy_change_ev": -0.251, "largest_force_left_ev_per_angstrom": 0.028}, "structure_from_the_learned_potential": {"cubic_cell_side_angstrom": 10.497, "positions_angstrom": {"La": [[5.246, 6.928, 7.903], [6.724, 10.09, 5.289], [4.167, 7.322, 4.288], [3.934, 4.798, 0.475]], "N": [[10.31, 5.409, 2.721], [6.57, 8.882, 1.086], [2.359, 1.55, 4.229], [7.47, 6.152, 2.134], [8.607, 6.04, 4.773], [2.412, 6.679, 10.313], [3.425, 3.426, 6.122], [8.901, 3.475, 1.063], [6.067, 3.301, 1.825], [3.544, 6.897, 6.496]], "O": [[9.569, 7.943, 2.936], [0.614, 0.181, 8.291], [8.139, 1.256, 5.079], [4.932, 2.075, 4.082], [7.424, 1.428, 7.495], [5.174, 0.896, 8.764], [1.273, 6.365, 5.054], [10.358, 6.811, 9.039], [1.196, 8.087, 7.219], [5.661, 6.403, 10.487], [1.632, 5.438, 7.744], [1.748, 2.689, 8.15], [8.052, 3.685, 6.239], [8.075, 7.228, 10.105], [8.361, 8.631, 5.728], [3.383, 2.741, 2.025], [3.002, 9.892, 7.98], [0.66, 4.578, 10.17], [8.745, 4.756, 9.176], [2.252, 6.687, 2.579], [2.119, 4.313, 3.663], [2.804, 9.217, 4.083], [9.99, 2.076, 6.837], [0.469, 10.212, 3.276], [6.965, 2.496, 9.899], [5.485, 9.252, 7.333], [5.5, 9.149, 3.489], [6.564, 4.48, 4.198], [0.645, 2.756, 2.334], [1.116, 8.647, 1.272], [8.943, 3.494, 3.78], [4.828, 5.606, 2.562], [4.362, 0.802, 6.186], [9.282, 9.727, 1.139], [9.999, 2.335, 9.405], [6.253, 7.081, 5.754], [4.909, 0.593, 1.79], [1.263, 10.311, 5.865], [3.8, 4.392, 8.724], [3.827, 8.523, 1.456], [8.059, 6.644, 7.518], [7.526, 1.042, 1.517], [7.589, 10.45, 9.64]], "Si": [[6.275, 4.912, 2.663], [9.707, 3.78, 10.067], [4.881, 2.106, 2.458], [1.19, 5.952, 9.399], [8.946, 6.456, 3.104], [2.075, 2.782, 3.093], [1.909, 6.746, 6.562], [8.445, 2.098, 6.389], [1.504, 9.692, 7.32], [9.847, 3.752, 2.465], [7.881, 7.124, 5.909], [1.297, 5.711, 3.533], [6.895, 7.161, 0.753], [1.754, 10.393, 4.312], [0.385, 1.792, 8.151], [7.77, 10.104, 0.735], [4.461, 10.467, 7.606], [8.06, 4.408, 4.808], [2.799, 3.827, 7.575], [8.809, 6.371, 8.945], [6.781, 1.187, 8.957], [2.399, 7.675, 1.203], [7.418, 2.582, 0.978], [10.372, 9.157, 2.19], [5.141, 9.443, 1.933], [3.721, 2.058, 5.268]]}}, "structure_relaxed_by_dft": {"cubic_cell_side_angstrom": 10.497, "positions_angstrom": {"La": [[5.237, 6.902, 7.902], [6.81, 10.038, 5.302], [4.137, 7.352, 4.325], [3.82, 4.897, 0.541]], "N": [[10.315, 5.411, 2.728], [6.541, 8.879, 1.124], [2.413, 1.507, 4.166], [7.432, 6.136, 2.145], [8.605, 6.005, 4.768], [2.375, 6.77, 10.335], [3.698, 3.186, 6.163], [8.924, 3.49, 1.033], [6.083, 3.297, 1.801], [3.528, 6.937, 6.525]], "O": [[9.492, 7.95, 2.93], [0.591, 0.173, 8.329], [8.237, 1.219, 5.078], [5.015, 1.981, 4.002], [7.502, 1.404, 7.49], [5.162, 0.986, 8.613], [1.312, 6.377, 5.064], [10.272, 6.978, 9.249], [1.147, 8.185, 7.139], [5.553, 6.41, 0.077], [1.466, 5.7, 7.805], [1.86, 2.551, 8.156], [8.068, 3.654, 6.225], [7.909, 7.212, 10.06], [8.452, 8.587, 5.689], [3.4, 2.777, 2.02], [2.999, 9.945, 7.92], [0.688, 4.662, 10.155], [8.789, 4.805, 9.166], [2.26, 6.67, 2.571], [2.133, 4.315, 3.685], [2.667, 9.17, 4.113], [10.053, 2.127, 6.852], [0.358, 10.244, 3.315], [6.969, 2.499, 9.87], [5.548, 9.226, 7.412], [5.444, 9.2, 3.513], [6.556, 4.439, 4.202], [0.661, 2.759, 2.341], [1.078, 8.684, 1.349], [8.916, 3.461, 3.739], [4.791, 5.548, 2.621], [4.417, 0.576, 6.031], [9.242, 9.731, 1.119], [10.066, 2.384, 9.409], [6.276, 7.096, 5.748], [4.879, 0.594, 1.708], [1.241, 10.467, 5.882], [3.813, 4.318, 8.747], [3.792, 8.546, 1.49], [8.109, 6.647, 7.501], [7.527, 1.055, 1.496], [7.493, 10.446, 9.644]], "Si": [[6.245, 4.887, 2.681], [9.757, 3.837, 10.044], [4.896, 2.092, 2.391], [1.137, 6.101, 9.395], [8.927, 6.445, 3.108], [2.097, 2.786, 3.101], [1.885, 6.803, 6.613], [8.508, 2.08, 6.373], [1.485, 9.756, 7.3], [9.855, 3.751, 2.458], [7.906, 7.116, 5.903], [1.306, 5.722, 3.56], [6.822, 7.148, 0.777], [1.68, 10.393, 4.312], [0.417, 1.78, 8.166], [7.723, 10.104, 0.724], [4.49, 10.417, 7.545], [8.059, 4.374, 4.794], [3.11, 3.435, 7.629], [8.789, 6.425, 8.958], [6.767, 1.202, 8.908], [2.36, 7.728, 1.239], [7.428, 2.595, 0.945], [10.304, 9.181, 2.216], [5.106, 9.456, 1.958], [3.831, 1.874, 5.176]]}}, "run_times": ["a learned potential's quench at 7 K/ps in LAMMPS, 4 melts to a run, 4 runs (398 to 400 atoms): 2,864 to 4,769 s each on 4 vCPUs (AMD EPYC, Intel Xeon).", "a learned potential's quench of 6 small cells in LAMMPS (80 atoms): 173 s on 4 vCPUs (Intel Xeon).", "r²SCAN relaxation, 6 runs (80 to 83 atoms): 27 to 111 s each on 16 vCPUs (AMD EPYC, Intel Xeon).", "r²SCAN single point, 6 runs (80 to 83 atoms): 6 to 15 s each on 16 vCPUs (AMD EPYC, Intel Xeon).", "HSE06 single point, 6 runs (80 to 83 atoms): 11 to 17 s each on 16 vCPUs (AMD EPYC)."]}